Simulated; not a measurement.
{"series": "B at the grain boundaries of Ru (hcp)", "what_changes": "the boundary", "about": "These values are gathered from the members' own records, and the series may have further members that aren't given here. A pair of members is compared in the methods that have both. The methods disagree on it if two put it in opposite orders, each by more than any stated margin, and it's otherwise too close to tell if one is within that margin. Signs are counted likewise. A percentage is null where the mean size is within the margin. Agreement between methods doesn't show that they're right.", "quantities": [{"quantity": "segregation energy, in eV: the guest's lowest form at the boundary less its lowest in the bulk, so negative where it's bound", "methods_and_checks": ["r²SCAN relaxations, from a learned potential's search, with the other methods as single points on those structures, scaled to their own lattices. They're at 0 K, with one guest in a small periodic cell. In our tests on 14 cases in metals, twice the area moved the lowest segregation energy by 0.04 eV on average (6% of the mean size, and at most 0.20 eV), and the change in the work of separation by 0.05 eV on average (5% of the mean size, and at most 0.39 eV). Harder searches on other potentials found a form over 0.05 eV lower, in the bulk or at the boundary, in none of 40 random cases, and on the faces in 1 of 40. This sort missed its lab check, of segregation energies in metals. Differences between guests' enthalpies in one metal were off by 0.43 eV, or 139% of their measured size. The median of three of our higher-energy boundaries stood for a polycrystal. Ours is the lowest site's energy at 0 K, while a measurement is made hot, and averages over many sites."], "members": [{"member": "Σ13 (31-40)[0001] symmetric tilt boundary", "r²SCAN": -1.81, "PBEsol": -1.96, "RPBE": -1.64}, {"member": "(10-11)[1-210] symmetric tilt boundary", "r²SCAN": -0.52, "PBEsol": -0.54, "RPBE": -0.46}, {"member": "(11-22)[1-100] symmetric tilt boundary", "r²SCAN": -1.52, "PBEsol": -1.62, "RPBE": -1.41}, {"member": "(10-13)[1-210] symmetric tilt boundary", "r²SCAN": -1.98, "PBEsol": -2.07, "RPBE": -1.81}, {"member": "(10-12)[1-210] symmetric tilt boundary", "r²SCAN": -0.96, "PBEsol": -1.0, "RPBE": -0.86}, {"member": "(11-21)[1-100] symmetric tilt boundary", "r²SCAN": -0.35, "PBEsol": -0.35, "RPBE": -0.32}, {"member": "(20-21)[1-210] symmetric tilt boundary", "r²SCAN": -1.56, "PBEsol": -1.63, "RPBE": -1.45}, {"member": "Σ7 (0001) twist boundary", "r²SCAN": -1.34, "PBEsol": -1.35, "RPBE": -1.22}, {"member": "Σ7 (21-30)[0001] symmetric tilt boundary", "r²SCAN": -1.95, "PBEsol": -2.08, "RPBE": -1.76}, {"member": "(11-23)[1-100] symmetric tilt boundary", "r²SCAN": -2.09, "PBEsol": -2.26, "RPBE": -1.94}, {"member": "(21-31) twin boundary", "r²SCAN": -2.27, "PBEsol": -2.46, "RPBE": -2.09}, {"member": "(11-24)[1-100] symmetric tilt boundary", "r²SCAN": -2.31, "PBEsol": -2.52, "RPBE": -2.11}], "agreement": {"margin": 0.05, "all methods": {"on_each_member's_sign": {"agree": 12, "disagree": 0}, "on_each_pair's_order": {"agree": 63, "disagree": 0, "too_close_to_tell": 3}}, "PBEsol against r²SCAN": {"on_each_member's_sign": {"agree": 12, "disagree": 0}, "on_each_pair's_order": {"agree": 63, "disagree": 0, "too_close_to_tell": 3}, "mean_difference": -0.0983, "mean_absolute_difference_as_percent_of_the_mean_size": 6.3, "mean_absolute_difference_in_changes_between_members_as_percent_of_their_mean_size": 11.4}, "RPBE against r²SCAN": {"on_each_member's_sign": {"agree": 12, "disagree": 0}, "on_each_pair's_order": {"agree": 63, "disagree": 0, "too_close_to_tell": 3}, "mean_difference": 0.133, "mean_absolute_difference_as_percent_of_the_mean_size": 8.5, "mean_absolute_difference_in_changes_between_members_as_percent_of_their_mean_size": 8.2}}}, {"quantity": "change in the ideal work of separation, in eV for each guest, when the boundary is parted into two free faces, with the guest in its lowest form on or just under either face", "methods_and_checks": ["r²SCAN relaxations, from a learned potential's search, with the other methods as single points on those structures, scaled to their own lattices. They're at 0 K, with one guest in a small periodic cell. In our tests on 14 cases in metals, twice the area moved the lowest segregation energy by 0.04 eV on average (6% of the mean size, and at most 0.20 eV), and the change in the work of separation by 0.05 eV on average (5% of the mean size, and at most 0.39 eV). Harder searches on other potentials found a form over 0.05 eV lower, in the bulk or at the boundary, in none of 40 random cases, and on the faces in 1 of 40. This sort passed its lab check, of the sign of a guest's effect on cohesion in metals. Most of those measurements are loose, and the size of the change is unchecked."], "members": [{"member": "Σ13 (31-40)[0001] symmetric tilt boundary", "note": "In r²SCAN and RPBE, on the faces, the cell without the guest is magnetic, which may be an artefact.", "r²SCAN": 0.04, "PBEsol": 0.02, "RPBE": 0.12}, {"member": "(10-11)[1-210] symmetric tilt boundary", "r²SCAN": -1.76, "PBEsol": -1.74, "RPBE": -1.53}, {"member": "(11-22)[1-100] symmetric tilt boundary", "note": "In r²SCAN, on the faces, the cell without the guest is magnetic, which may be an artefact.", "r²SCAN": -0.45, "PBEsol": -0.37, "RPBE": -0.29}, {"member": "(10-13)[1-210] symmetric tilt boundary", "note": "In r²SCAN, on the faces, the cell without the guest is magnetic, which may be an artefact.", "r²SCAN": 0.11, "PBEsol": 0.16, "RPBE": 0.19}, {"member": "(10-12)[1-210] symmetric tilt boundary", "r²SCAN": -1.09, "PBEsol": -1.07, "RPBE": -0.92}, {"member": "(11-21)[1-100] symmetric tilt boundary", "note": "In r²SCAN, on the faces, the cell without the guest is magnetic, which may be an artefact.", "r²SCAN": -1.55, "PBEsol": -1.65, "RPBE": -1.32}, {"member": "(20-21)[1-210] symmetric tilt boundary", "note": "In r²SCAN, on the faces, the cell without the guest is magnetic, which may be an artefact.", "r²SCAN": -0.59, "PBEsol": -0.52, "RPBE": -0.44}, {"member": "Σ7 (0001) twist boundary", "r²SCAN": 0.18, "PBEsol": 0.25, "RPBE": 0.29}, {"member": "Σ7 (21-30)[0001] symmetric tilt boundary", "note": "In r²SCAN, PBEsol and RPBE, on the faces, the cell without the guest is magnetic, which may be an artefact.", "r²SCAN": 0.13, "PBEsol": 0.09, "RPBE": 0.18}, {"member": "(11-23)[1-100] symmetric tilt boundary", "note": "In r²SCAN, on the faces, the cell without the guest is magnetic, which may be an artefact.", "r²SCAN": 0.06, "PBEsol": 0.21, "RPBE": 0.21}, {"member": "(21-31) twin boundary", "note": "In r²SCAN, on the faces, the cell without the guest is magnetic, which may be an artefact.", "r²SCAN": 0.45, "PBEsol": 0.61, "RPBE": 0.44}, {"member": "(11-24)[1-100] symmetric tilt boundary", "note": "In r²SCAN, on the faces, the cell without the guest is magnetic, which may be an artefact.", "r²SCAN": 0.36, "PBEsol": 0.48, "RPBE": 0.41}], "agreement": {"margin": 0.05, "all methods": {"on_each_member's_sign": {"agree": 11, "disagree": 0, "too_close_to_tell": 1}, "on_each_pair's_order": {"agree": 59, "disagree": 1, "too_close_to_tell": 6}}, "PBEsol against r²SCAN": {"on_each_member's_sign": {"agree": 11, "disagree": 0, "too_close_to_tell": 1}, "on_each_pair's_order": {"agree": 60, "disagree": 1, "too_close_to_tell": 5}, "mean_difference": 0.0483, "mean_absolute_difference_as_percent_of_the_mean_size": 13.3, "mean_absolute_difference_in_changes_between_members_as_percent_of_their_mean_size": 10.8}, "RPBE against r²SCAN": {"on_each_member's_sign": {"agree": 11, "disagree": 0, "too_close_to_tell": 1}, "on_each_pair's_order": {"agree": 60, "disagree": 0, "too_close_to_tell": 6}, "mean_difference": 0.121, "mean_absolute_difference_as_percent_of_the_mean_size": 21.7, "mean_absolute_difference_in_changes_between_members_as_percent_of_their_mean_size": 10.3}}}]}